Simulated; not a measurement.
{"material": "I4/mcm Ta₂B(101) on C2/c Bi₂Se₃O₁₀(110)", "family": "metals on semiconductors and insulators", "design": {"substrate": "Bi2Se3O10", "film": "Ta2B", "fit": 1}, "method": "One abrupt interface between two stoichiometric slabs in vacuum, at 0 K, with the film strained to the substrate. Indices are on the axes of each space group's standard setting. Each crystal was relaxed beforehand in r²SCAN+rVV10 in VASP. The learned potential PET-MAD ranked its faces and endings, and with D3 chose the arrangement, and but for magnetic metals and some other magnets set the film's thinning and inner displacements and each slab's far face, which DFT holds as they are. r²SCAN+rVV10 in our DFT code (PAW, 480 eV, dipole correction) relaxed up to 6 Å on each side of the interface, and the same atoms of each slab alone, for up to three pairs of endings. The values are those of the pair with the highest work of separation less the cost of its two cuts, which is the potential's less what the bare slabs gain in DFT. Band edges are those of the unstrained bulk crystals in HSE06, plus any spin–orbit shift, lined up by the atoms' potentials in each slab's middle, and followed to the interface along any field there. The spin–orbit shifts of Bi₂Se₃O₁₀ are HSE06's own, on that build. They're how far the whole zone's edges move, against the mean potential, when the coupling is turned on.", "check_against_measurements": {"summary": "The barriers were compared with published measurements on 249 pairs, whatever face was measured and with a pair's two barriers related by its measured gap, and were 0.45 eV off for electrons and 0.53 for holes (root mean square), with the largest misses on wide gaps. Their differences between two substrates under one metal beat predicting none, though for electrons only narrowly without the gaps of over 5 eV, but those between two metals on one substrate didn't: they were 0.44 eV off against 0.38, though 70% of those measured at 0.2 eV or more had the right sign. The works were compared with those of 62 pairs, mostly from liquid drops on ceramics or glass and then raised by 28% (the median by which the solid metals' calculated surface energies exceed their liquids' measured surface tensions), and were 0.76 J/m² too high on average, most of all on nitrides, SiC and diamond, and their differences were worse than predicting none (1.04 against 0.54 J/m²). The dipole is unchecked. Where two metals' barriers were calculated to differ by 0.65 eV or more, the measured difference was typically a third of that, so a ranking of metals is the calculation's, and may not hold in real contacts. The 25 electron barriers that were calculated at 0.6 eV or less, with 1.5 eV or more for holes, were 0.5 eV too low on average. About a fifth of the library was added after this comparison: most of its magnets, ordered alloys and semimetals, every crystal of over 24 atoms, and those with Pr, Nd or a noble gas. Eleven electron barriers with those metals, seven of them Cr's, were then 0.77 eV off, or 0.43 without Cr on BN, which was 2.2 eV too low. Three more were stopped unfinished.", "properties": {"electron barrier": {"bar": "missed, with an error in a change of substrate of 0.63 eV, against a bar of 0.40 and 1.31 for predicting no change", "least_change_taken_as_resolved": "0.65 eV"}, "hole barrier": {"bar": "missed, with an error in a change of substrate of 0.80 eV, against a bar of 0.40 and 1.71 for predicting no change", "least_change_taken_as_resolved": "0.8 eV"}}, "failed": {"a barrier's change between two metals on one substrate": "an error of 0.44 eV, against a bar of 0.40 and 0.38 for predicting no change", "work of separation": "an error in a change of 1.04 J/m², against a bar of 0.45 and 0.54 for predicting no change"}}, "known_limit": "Against measurements of liquid metals on crystals with a gap, this method's works of separation did worse than predicting no change. They are those of ideal, clean faces, and can be many times the measured ones, above all on diamond, SiC and nitrides. Our DFT code often warns that a k-mesh, which is shifted off Γ, lacks the crystal's symmetry. For 107 bulk crystals with that warning, the HSE06 gaps were within 0.1 eV of VASP's. Its effect on the slabs is untested.", "warnings": ["Only those faces of Bi₂Se₃O₁₀ that have small cells were tried, so it may have one of lower energy.", "Nothing tests how far the two crystals would react in time, or whether this interface could be grown. Other faces, endings or oxygen contents can give very different values."], "caution": "Some of these results are doubtful; see the notes after them.", "substrate": {"formula": "Bi2Se3O10", "space_group": "C2/c", "lattice_lengths_A": [15.754, 7.417, 8.029], "face": "(110)", "cells_in_the_ending": 1, "outer_planes_before_relaxing": "O, O at 0.3 Å, Se at 0.6 Å, O at 1.0 Å (the cut goes through a plane of O₂, and leaves it partly filled, with O)", "on_the_relaxed_bare_face": "each element's outermost atom lies at a depth of 0.0 Å for O, 0.4 Å for Se and 1.9 Å for Bi", "hse06_gap_eV": 4.45, "r2scan_rvv10_gap_without_spin_orbit_coupling_eV": 3.95, "spin_orbit_coupling_included": true, "bare_ionisation_energy_eV": 7.98, "bare_electron_affinity_eV": 3.53}, "film": {"formula": "Ta2B", "space_group": "I4/mcm", "lattice_lengths_A": [5.768, 5.768, 4.861], "face": "(101)", "cells_in_the_ending": 1, "outer_planes_before_relaxing": "Ta, B at 0.3 Å, Ta at 0.6 Å, Ta at 1.9 Å", "on_the_relaxed_bare_face": "each element's outermost atom lies at a depth of 0.0 Å for Ta and 0.5 Å for B", "note": "The lattice lengths are the unstrained crystal's, and the bare levels the strained film's.", "bare_work_function_eV": 3.64}, "fit": "6 cells of Ta₂B(101) on 2 of Bi₂Se₃O₁₀(110), with [1-1-1] along [1-12], in 131.0 Å² and 306 atoms; the film is strained by +1.0% and −0.6% in the plane and +0.0% along its normal", "values": {"electron_barrier_eV": 2.05, "hole_barrier_eV": 2.4, "work_of_separation_J_per_m2": 4.06, "shortest_distance_across_A": 1.82, "interface_dipole_eV": -1.95}, "standard_errors": {}, "definitions": {"electron_barrier_eV": "The substrate's conduction edge less the Fermi level.", "hole_barrier_eV": "The Fermi level less the substrate's valence edge.", "work_of_separation_J_per_m2": "The energy to part the interface into two relaxed slabs, with the film still strained.", "shortest_distance_across_A": "The shortest distance between an atom of the substrate and one of the film.", "interface_dipole_eV": "How far joining raises the film's levels against the substrate's, from where a common vacuum level puts them."}, "search": ["the learned potential PET-MAD, with D3's dispersion, relaxed 32 placings, and has a work of separation of 4.11 J/m² for this one", "Bi₂Se₃O₁₀ ends, before relaxing and in one cell of its face, in O, O at 0.3 Å, Se at 0.6 Å, O at 1.0 Å (the cut goes through a plane of O₂, and leaves it partly filled, with O)", "Ta₂B ends, before relaxing and in one cell of its face, in Ta, B at 0.3 Å, Ta at 0.6 Å, Ta at 1.9 Å"], "other_endings": [], "bonding": "shortest distance across 1.82 Å (Ta–O, the film's atom first); contacts within 1.17 times their covalent radii and 0.7 Å of both atoms' shortest: Ta–O 13.0 per nm² at 1.82–2.36 Å, B–Se 0.8 per nm² at 2.06 Å, B–Bi 0.8 per nm² at 2.48 Å, Ta–Se 5.3 per nm² at 2.55–2.83 Å, Ta–Bi 0.8 per nm² at 2.95 Å", "structure": {"cell_A": [[4.99, 8.159, 0.0], [-11.068, 8.159, 0.0], [0.0, 0.0, 46.08]], "symbols": "O O Se O Bi Se O O O O Se O O O Bi Bi O O O Se O O O O Se Bi O Se O O O O Se O Bi Se O O O O Se O O O Bi Bi O O O Se O O O O Se Bi O Se O O O O Se O Bi Se O O O O Se O O O Bi Bi O O O Se O O O O Se Bi O Se O O O O Se O Bi Se O O O O Se O O O Bi Bi O O O Se O O O O Se Bi O Se O O O O Se O Bi Se O O O O Se O O O Bi Bi O O O Se O O O O Se Bi O Se O O O O Se O Bi Se O O O O Se O O O Bi Bi O O O Se O O O O Se Bi O Se O O Ta B Ta Ta B Ta Ta B Ta Ta B Ta Ta B Ta Ta B Ta Ta B Ta Ta B Ta Ta B Ta Ta B Ta Ta B Ta Ta B Ta Ta B Ta Ta B Ta Ta B Ta Ta B Ta Ta B Ta Ta B Ta Ta B Ta Ta B Ta Ta B Ta Ta B Ta Ta B Ta Ta B Ta Ta B Ta Ta B Ta Ta B Ta Ta B Ta Ta B Ta Ta B Ta Ta B Ta Ta B Ta Ta B Ta Ta B Ta Ta B Ta Ta B Ta Ta B Ta Ta B Ta Ta B Ta Ta B Ta Ta B Ta Ta B Ta", "substrate_atoms": 180, "positions_from_the_learned_potential_A": [[-4.92, 12.13, 6.6], [0.62, 4.83, 7.22], [-0.94, 5.34, 7.02], [-7.79, 12.88, 7.88], [-6.05, 11.59, 8.48], [2.95, 6.4, 8.03], [-6.53, 8.93, 8.37], [-6.6, 15.15, 8.46], [-9.15, 8.04, 8.37], [-1.41, 5.19, 8.76], [-7.99, 8.96, 9.1], [-3.95, 10.49, 9.16], [-8.4, 10.56, 9.1], [2.06, 6.28, 9.52], [1.12, 4.25, 9.67], [-2.17, 6.79, 10.19], [-6.33, 12.92, 10.48], [-3.91, 8.29, 10.84], [-8.04, 8.4, 10.66], [-4.07, 9.92, 10.71], [-0.06, 5.46, 11.26], [0.16, 2.53, 11.53], [2.41, 4.17, 11.58], [-5.59, 10.17, 11.29], [-7.06, 12.59, 12.02], [1.8, 7.69, 12.1], [-7.16, 14.27, 12.54], [-0.03, 4.95, 12.94], [-1.82, 8.02, 12.95], [-1.69, 5.17, 13.25], [-7.43, 9.19, 13.26], [0.73, 6.35, 13.57], [-9.08, 9.42, 13.58], [-5.0, 8.26, 13.97], [-5.97, 14.82, 14.39], [-5.07, 9.92, 14.56], [-6.72, 12.39, 14.9], [-0.37, 1.88, 14.93], [1.61, 3.77, 15.14], [-9.01, 8.92, 15.27], [-8.09, 12.57, 15.82], [-1.12, 5.97, 15.86], [2.9, 6.05, 16.01], [-5.83, 9.61, 16.07], [1.08, 7.64, 16.32], [0.87, 1.93, 16.8], [4.74, 8.13, 17.05], [-0.95, 3.53, 17.11], [-8.0, 11.76, 17.26], [-1.03, 5.17, 17.3], [-8.14, 8.82, 17.85], [0.34, 5.8, 17.98], [2.32, 7.69, 18.19], [-5.44, 13.5, 18.21], [3.98, 7.81, 18.56], [-6.19, 11.07, 18.73], [-4.12, 9.48, 19.14], [-8.06, 8.32, 19.54], [1.22, 3.23, 19.55], [-9.72, 8.54, 19.86], [-7.43, 12.56, 19.87], [-7.3, 9.72, 20.17], [1.98, 4.63, 20.18], [-5.0, 11.63, 20.58], [0.05, 1.89, 20.98], [-4.99, 13.25, 21.25], [4.06, 7.51, 21.41], [-0.31, 4.99, 21.68], [1.39, 7.23, 22.0], [2.09, 4.12, 21.86], [2.84, 7.85, 22.45], [-9.4, 9.66, 22.68], [-5.04, 9.56, 22.67], [-5.86, 12.76, 22.69], [-7.36, 10.79, 22.8], [0.89, 5.1, 23.54], [-0.25, 3.26, 24.04], [-0.93, 6.66, 23.97], [3.08, 7.07, 23.93], [-9.41, 8.69, 24.17], [-8.02, 12.21, 24.32], [-7.72, 8.68, 24.28], [-5.57, 11.47, 25.77], [-9.71, 7.91, 26.8], [-0.99, 2.45, 25.38], [-6.48, 13.78, 24.6], [-2.63, 5.66, 26.58], [-8.54, 11.05, 26.84], [-0.1, 5.29, 26.64], [3.33, 6.17, 26.69], [-1.88, 3.97, 6.6], [-2.42, 12.99, 7.22], [-3.98, 13.5, 7.02], [-4.75, 4.72, 7.88], [-3.01, 3.43, 8.48], [-5.07, 6.4, 8.03], [1.5, 8.93, 8.37], [-3.56, 6.99, 8.46], [-1.12, 8.04, 8.37], [-4.44, 13.35, 8.76], [0.04, 8.96, 9.1], [-0.91, 2.33, 9.16], [-0.37, 10.56, 9.1], [-5.97, 6.28, 9.52], [-1.92, 12.41, 9.67], [-5.21, 14.95, 10.19], [-3.29, 4.76, 10.48], [4.12, 8.29, 10.84], [-0.01, 8.4, 10.66], [-1.03, 1.76, 10.71], [-3.1, 13.62, 11.26], [-2.88, 10.69, 11.53], [-5.62, 4.17, 11.58], [-2.55, 2.01, 11.29], [-4.02, 4.43, 12.02], [-6.23, 7.69, 12.1], [-4.12, 6.11, 12.54], [-3.07, 13.11, 12.94], [-9.84, 8.02, 12.95], [-4.73, 13.33, 13.25], [0.6, 9.19, 13.26], [-7.3, 6.35, 13.57], [-1.06, 9.42, 13.58], [3.03, 8.26, 13.97], [-2.93, 6.66, 14.39], [-2.03, 1.76, 14.56], [-3.68, 4.23, 14.9], [-3.41, 10.04, 14.93], [-1.43, 11.93, 15.14], [-0.98, 8.92, 15.27], [-5.05, 4.41, 15.82], [-4.16, 14.13, 15.86], [-5.13, 6.05, 16.01], [2.2, 9.61, 16.07], [-6.95, 7.64, 16.32], [-2.17, 10.09, 16.8], [-3.29, 8.13, 17.05], [-3.99, 11.68, 17.11], [0.03, 11.76, 17.26], [-4.07, 13.33, 17.3], [-0.11, 8.82, 17.85], [-7.69, 5.8, 17.98], [-5.71, 7.69, 18.19], [-2.4, 5.34, 18.21], [-4.05, 7.81, 18.56], [-3.15, 2.91, 18.73], [-1.08, 1.32, 19.14], [-0.03, 8.32, 19.54], [-1.82, 11.39, 19.55], [-1.69, 8.54, 19.86], [-4.39, 4.4, 19.87], [0.73, 9.72, 20.17], [-6.05, 4.63, 20.18], [-1.96, 3.47, 20.58], [-2.96, 10.06, 20.96], [-1.96, 5.08, 21.23], [-3.43, 7.8, 21.69], [-3.39, 13.3, 21.7], [-6.01, 7.09, 21.85], [-0.96, 12.29, 21.89], [-4.79, 7.93, 22.64], [-1.92, 9.21, 24.17], [2.93, 9.47, 22.69], [-2.82, 4.87, 22.69], [-3.95, 3.13, 23.29], [-6.71, 5.52, 23.49], [-3.29, 11.78, 24.24], [-4.85, 15.35, 23.57], [-4.75, 7.27, 24.13], [-0.77, 8.15, 24.6], [-5.17, 4.37, 24.39], [0.71, 8.81, 24.51], [-2.62, 3.01, 25.33], [-0.92, 7.87, 26.37], [-3.9, 11.97, 25.74], [-3.98, 8.96, 26.57], [-4.09, 13.69, 25.8], [-0.39, 11.16, 26.59], [-2.37, 13.26, 27.7], [-5.35, 6.35, 26.84], [-8.66, 9.55, 39.48], [0.26, 2.54, 39.02], [2.06, 4.39, 38.99], [-0.35, 4.49, 37.73], [-0.93, 2.11, 37.53], [-9.65, 10.09, 37.07], [2.01, 4.34, 35.88], [-6.69, 12.34, 35.45], [-0.79, 3.2, 35.26], [-9.8, 10.11, 34.01], [-8.04, 11.83, 33.7], [0.94, 4.93, 33.39], [-0.82, 3.2, 32.12], [1.68, 3.13, 31.93], [-7.74, 13.01, 31.52], [0.81, 4.79, 30.26], [-0.06, 2.48, 29.78], [-8.59, 10.61, 29.65], [-7.82, 13.07, 28.29], [-1.25, 1.96, 28.43], [0.26, 3.68, 27.65], [-4.14, 8.19, 39.48], [-6.29, 9.34, 39.02], [-4.48, 11.19, 38.99], [-6.9, 11.28, 37.73], [-7.48, 8.91, 37.53], [-5.13, 8.73, 37.07], [-4.54, 11.14, 35.88], [-2.16, 10.98, 35.45], [-7.34, 10.0, 35.26], [-5.28, 8.75, 34.01], [-3.52, 10.47, 33.7], [-5.61, 11.73, 33.39], [-7.37, 9.98, 32.13], [-4.84, 9.94, 31.99], [-3.21, 11.67, 31.53], [-5.75, 11.59, 30.34], [-6.54, 9.28, 29.86], [-4.05, 9.31, 29.74], [-3.29, 11.6, 28.38], [-7.59, 8.82, 28.5], [-6.17, 10.54, 27.73], [0.38, 6.83, 39.48], [-1.77, 7.98, 39.02], [0.04, 9.83, 38.99], [-2.38, 9.92, 37.73], [-2.96, 7.55, 37.53], [-0.6, 7.37, 37.07], [-0.02, 9.78, 35.88], [2.36, 9.62, 35.45], [-2.82, 8.64, 35.26], [-0.76, 7.39, 34.01], [1.0, 9.11, 33.7], [-1.09, 10.37, 33.39], [-2.84, 8.61, 32.16], [-0.31, 8.58, 32.0], [1.33, 10.32, 31.52], [-1.19, 10.23, 30.41], [-2.05, 7.91, 29.82], [0.47, 7.95, 29.72], [1.32, 10.26, 28.41], [-3.18, 7.59, 28.5], [-1.43, 9.11, 27.88], [-6.16, 13.63, 39.48], [2.75, 6.62, 39.02], [4.56, 8.47, 38.99], [2.15, 8.56, 37.73], [1.56, 6.19, 37.53], [-7.15, 14.16, 37.07], [4.5, 8.42, 35.88], [-9.18, 8.26, 35.45], [1.7, 7.28, 35.26], [-7.3, 14.19, 34.01], [-5.55, 15.91, 33.7], [3.43, 9.01, 33.39], [1.67, 7.26, 32.16], [4.2, 7.22, 32.01], [-10.21, 8.95, 31.51], [3.33, 8.9, 30.37], [2.5, 6.57, 29.92], [-6.1, 14.73, 29.79], [-10.37, 8.83, 28.36], [1.35, 6.21, 28.63], [2.97, 7.68, 27.86], [-1.64, 12.27, 39.48], [-3.8, 13.42, 39.02], [-6.98, 7.11, 38.99], [-9.39, 7.2, 37.73], [-4.98, 12.99, 37.53], [-2.63, 12.8, 37.07], [-7.04, 7.06, 35.88], [-4.66, 6.9, 35.45], [-4.84, 14.08, 35.26], [-2.78, 12.83, 34.01], [-6.02, 6.39, 33.7], [-8.1, 7.65, 33.39], [-4.86, 14.06, 32.16], [-7.34, 5.86, 31.96], [-5.68, 7.58, 31.51], [-8.21, 7.52, 30.28], [-4.16, 13.33, 29.87], [-6.6, 5.19, 29.69], [-5.77, 7.49, 28.34], [-5.31, 12.89, 28.52], [-3.89, 14.53, 27.69], [-2.11, 2.75, 39.48], [-4.27, 3.9, 39.02], [-2.46, 5.75, 38.99], [-4.87, 5.84, 37.73], [-0.46, 11.63, 37.53], [-3.1, 3.29, 37.07], [-2.51, 5.7, 35.88], [-0.14, 5.54, 35.45], [-5.31, 4.56, 35.26], [-3.25, 3.31, 34.01], [-1.49, 5.03, 33.7], [-3.58, 6.29, 33.39], [-5.32, 4.55, 32.12], [-2.84, 4.5, 31.94], [-1.18, 6.22, 31.5], [-3.69, 6.16, 30.22], [-4.56, 3.83, 29.75], [-2.01, 3.88, 29.65], [-1.23, 6.2, 27.92], [-0.76, 11.41, 28.56], [-4.05, 5.1, 27.54]], "relaxed_positions_A": [[-4.92, 12.13, 6.6], [0.62, 4.83, 7.22], [-0.94, 5.34, 7.02], [-7.79, 12.88, 7.88], [-6.05, 11.59, 8.48], [2.95, 6.4, 8.03], [-6.53, 8.93, 8.37], [-6.6, 15.15, 8.46], [-9.15, 8.04, 8.37], [-1.41, 5.19, 8.76], [-7.99, 8.96, 9.1], [-3.95, 10.49, 9.16], [-8.4, 10.56, 9.1], [2.06, 6.28, 9.52], [1.12, 4.25, 9.67], [-2.17, 6.79, 10.19], [-6.33, 12.92, 10.48], [-3.91, 8.29, 10.84], [-8.04, 8.4, 10.66], [-4.07, 9.92, 10.71], [-0.06, 5.46, 11.26], [0.16, 2.53, 11.53], [2.41, 4.17, 11.58], [-5.59, 10.17, 11.29], [-7.06, 12.59, 12.02], [1.8, 7.69, 12.1], [-7.16, 14.27, 12.54], [-0.03, 4.95, 12.94], [-1.82, 8.02, 12.95], [-1.69, 5.17, 13.25], [-7.43, 9.19, 13.26], [0.73, 6.35, 13.57], [-9.08, 9.42, 13.58], [-5.0, 8.26, 13.97], [-5.97, 14.82, 14.39], [-5.07, 9.92, 14.56], [-6.72, 12.39, 14.9], [-0.37, 1.88, 14.93], [1.61, 3.77, 15.14], [-9.01, 8.92, 15.27], [-8.09, 12.57, 15.82], [-1.12, 5.97, 15.86], [2.9, 6.05, 16.01], [-5.83, 9.61, 16.07], [1.08, 7.64, 16.32], [0.87, 1.93, 16.8], [4.74, 8.13, 17.05], [-0.95, 3.53, 17.11], [-8.0, 11.76, 17.26], [-1.03, 5.17, 17.3], [-8.14, 8.82, 17.85], [0.34, 5.8, 17.98], [2.32, 7.69, 18.19], [-5.44, 13.5, 18.21], [3.98, 7.81, 18.56], [-6.19, 11.07, 18.73], [-4.12, 9.48, 19.14], [-8.06, 8.32, 19.54], [1.22, 3.23, 19.55], [-9.72, 8.54, 19.86], [-7.43, 12.56, 19.87], [-7.3, 9.72, 20.17], [1.98, 4.63, 20.18], [-5.0, 11.63, 20.58], [0.09, 1.89, 21.01], [-4.97, 13.27, 21.24], [4.27, 7.59, 21.49], [-0.31, 5.07, 21.66], [1.6, 7.14, 21.9], [2.07, 4.09, 21.85], [2.96, 7.86, 22.45], [-9.2, 9.5, 22.5], [-5.07, 9.54, 22.66], [-5.82, 12.84, 22.68], [-7.29, 10.74, 22.79], [0.93, 5.11, 23.53], [-0.02, 3.16, 23.88], [-0.93, 6.69, 23.91], [3.2, 7.2, 23.97], [-9.28, 8.69, 24.07], [-8.01, 12.26, 24.26], [-7.61, 9.0, 24.34], [-5.58, 11.35, 25.68], [-9.83, 7.8, 26.77], [-0.91, 2.44, 25.21], [-6.49, 13.75, 24.63], [-2.69, 5.67, 26.59], [-8.62, 10.97, 26.84], [-0.2, 5.18, 26.63], [3.28, 6.1, 26.64], [-1.88, 3.97, 6.6], [-2.42, 12.99, 7.22], [-3.98, 13.5, 7.02], [-4.75, 4.72, 7.88], [-3.01, 3.43, 8.48], [-5.07, 6.4, 8.03], [1.5, 8.93, 8.37], [-3.56, 6.99, 8.46], [-1.12, 8.04, 8.37], [-4.44, 13.35, 8.76], [0.04, 8.96, 9.1], [-0.91, 2.33, 9.16], [-0.37, 10.56, 9.1], [-5.97, 6.28, 9.52], [-1.92, 12.41, 9.67], [-5.21, 14.95, 10.19], [-3.29, 4.76, 10.48], [4.12, 8.29, 10.84], [-0.01, 8.4, 10.66], [-1.03, 1.76, 10.71], [-3.1, 13.62, 11.26], [-2.88, 10.69, 11.53], [-5.62, 4.17, 11.58], [-2.55, 2.01, 11.29], [-4.02, 4.43, 12.02], [-6.23, 7.69, 12.1], [-4.12, 6.11, 12.54], [-3.07, 13.11, 12.94], [-9.84, 8.02, 12.95], [-4.73, 13.33, 13.25], [0.6, 9.19, 13.26], [-7.3, 6.35, 13.57], [-1.06, 9.42, 13.58], [3.03, 8.26, 13.97], [-2.93, 6.66, 14.39], [-2.03, 1.76, 14.56], [-3.68, 4.23, 14.9], [-3.41, 10.04, 14.93], [-1.43, 11.93, 15.14], [-0.98, 8.92, 15.27], [-5.05, 4.41, 15.82], [-4.16, 14.13, 15.86], [-5.13, 6.05, 16.01], [2.2, 9.61, 16.07], [-6.95, 7.64, 16.32], [-2.17, 10.09, 16.8], [-3.29, 8.13, 17.05], [-3.99, 11.68, 17.11], [0.03, 11.76, 17.26], [-4.07, 13.33, 17.3], [-0.11, 8.82, 17.85], [-7.69, 5.8, 17.98], [-5.71, 7.69, 18.19], [-2.4, 5.34, 18.21], [-4.05, 7.81, 18.56], [-3.15, 2.91, 18.73], [-1.08, 1.32, 19.14], [-0.03, 8.32, 19.54], [-1.82, 11.39, 19.55], [-1.69, 8.54, 19.86], [-4.39, 4.4, 19.87], [0.73, 9.72, 20.17], [-6.05, 4.63, 20.18], [-1.96, 3.47, 20.58], [-2.98, 10.07, 20.97], [-1.95, 5.11, 21.18], [-3.44, 7.79, 21.71], [-3.36, 13.27, 21.66], [-6.01, 7.06, 21.94], [-0.98, 12.26, 21.87], [-4.78, 7.91, 22.68], [-1.92, 9.21, 24.17], [2.92, 9.49, 22.6], [-2.79, 4.91, 22.63], [-3.86, 3.13, 23.27], [-6.74, 5.42, 23.5], [-3.29, 11.69, 24.24], [-4.44, 15.26, 23.64], [-4.68, 7.29, 24.18], [-0.76, 8.15, 24.58], [-5.12, 4.37, 24.37], [0.73, 8.8, 24.49], [-2.46, 3.19, 25.07], [-0.93, 7.82, 26.33], [-3.92, 11.87, 25.74], [-4.02, 8.89, 26.54], [-4.1, 13.62, 25.77], [-0.23, 11.06, 26.56], [-2.41, 13.24, 27.68], [-5.41, 6.32, 26.84], [-8.74, 9.5, 39.46], [0.17, 2.49, 39.01], [1.98, 4.34, 38.97], [-0.44, 4.44, 37.72], [-1.02, 2.06, 37.51], [-9.73, 10.04, 37.05], [1.92, 4.29, 35.87], [-6.77, 12.29, 35.43], [-0.88, 3.15, 35.24], [-9.89, 10.06, 33.99], [-8.13, 11.78, 33.68], [0.85, 4.88, 33.37], [-0.93, 3.15, 32.1], [1.55, 3.05, 31.87], [-7.82, 12.94, 31.51], [0.75, 4.78, 30.23], [-0.08, 2.44, 29.82], [-8.64, 10.56, 29.64], [-7.88, 13.04, 28.31], [-1.27, 1.92, 28.38], [0.16, 3.63, 27.61], [-4.22, 8.14, 39.46], [-6.38, 9.29, 39.01], [-4.57, 11.14, 38.97], [-6.98, 11.23, 37.72], [-7.57, 8.86, 37.51], [-5.21, 8.68, 37.05], [-4.63, 11.09, 35.87], [-2.25, 10.93, 35.43], [-7.43, 9.95, 35.24], [-5.37, 8.7, 33.99], [-3.61, 10.42, 33.68], [-5.7, 11.68, 33.37], [-7.48, 9.93, 32.13], [-4.99, 9.87, 31.92], [-3.29, 11.61, 31.51], [-5.82, 11.58, 30.31], [-6.62, 9.26, 29.88], [-4.13, 9.26, 29.73], [-3.36, 11.54, 28.37], [-7.67, 8.8, 28.46], [-6.19, 10.5, 27.72], [0.3, 6.78, 39.46], [-1.86, 7.93, 39.01], [-0.05, 9.78, 38.97], [-2.46, 9.87, 37.72], [-3.04, 7.5, 37.51], [-0.69, 7.32, 37.05], [-0.11, 9.73, 35.87], [2.27, 9.57, 35.43], [-2.91, 8.59, 35.24], [-0.85, 7.34, 33.99], [0.91, 9.06, 33.68], [-1.17, 10.32, 33.37], [-2.95, 8.57, 32.14], [-0.45, 8.52, 31.94], [1.25, 10.25, 31.51], [-1.27, 10.22, 30.39], [-2.1, 7.9, 29.85], [0.43, 7.88, 29.71], [1.28, 10.17, 28.5], [-3.23, 7.57, 28.49], [-1.46, 9.05, 27.84], [-6.25, 13.58, 39.46], [2.66, 6.57, 39.01], [4.47, 8.42, 38.97], [2.06, 8.52, 37.72], [1.48, 6.14, 37.51], [-7.24, 14.12, 37.05], [4.41, 8.37, 35.87], [-9.27, 8.21, 35.43], [1.61, 7.23, 35.24], [-7.39, 14.14, 33.99], [-5.63, 15.86, 33.68], [3.35, 8.96, 33.37], [1.57, 7.22, 32.16], [4.04, 7.16, 31.92], [-10.29, 8.87, 31.51], [3.27, 8.89, 30.33], [2.47, 6.55, 29.96], [-6.14, 14.68, 29.75], [-10.4, 8.8, 28.33], [1.3, 6.19, 28.6], [2.96, 7.59, 27.84], [-1.73, 12.22, 39.46], [-3.88, 13.37, 39.01], [-7.06, 7.06, 38.97], [-9.48, 7.16, 37.72], [-5.07, 12.94, 37.51], [-2.72, 12.76, 37.05], [-7.12, 7.01, 35.87], [-4.75, 6.85, 35.43], [-4.93, 14.03, 35.24], [-2.87, 12.78, 33.99], [-6.1, 6.34, 33.68], [-8.19, 7.6, 33.37], [-4.98, 14.02, 32.15], [-7.47, 5.8, 31.89], [-5.76, 7.51, 31.49], [-8.28, 7.51, 30.25], [-4.19, 13.28, 29.88], [-6.66, 5.15, 29.67], [-5.86, 7.49, 28.35], [-5.37, 12.82, 28.44], [-4.0, 14.43, 27.66], [-2.2, 2.7, 39.46], [-4.35, 3.85, 39.01], [-2.54, 5.7, 38.97], [-4.96, 5.8, 37.72], [-0.55, 11.58, 37.51], [-3.19, 3.24, 37.05], [-2.6, 5.65, 35.87], [-0.23, 5.49, 35.43], [-5.4, 4.51, 35.24], [-3.34, 3.26, 33.99], [-1.58, 4.98, 33.68], [-3.67, 6.24, 33.37], [-5.43, 4.5, 32.11], [-2.96, 4.45, 31.88], [-1.26, 6.16, 31.49], [-3.76, 6.13, 30.21], [-4.61, 3.81, 29.76], [-2.05, 3.82, 29.64], [-1.32, 6.17, 27.97], [-0.81, 11.32, 28.52], [-4.15, 5.07, 27.5]], "largest_force_eV_per_A": 0.075}, "notes_on_the_results": {"warnings": ["Bi₂Se₃O₁₀'s bare levels, and so the dipole, are those of its partly filled plane, and may be far from a real surface's. So may the line-up, where the crystals hardly bond.", "The joined cell has rearranged, moving an atom of Bi in Bi₂Se₃O₁₀ by 3.0 Å, and another search could end elsewhere.", "The crystals have begun to react or mix, and the values include that. These atoms have lost at least half of their shortest bonds to their own crystal, and are bonded to the other: 6 O of Bi₂Se₃O₁₀ (from Se to Ta), 1 Se of Bi₂Se₃O₁₀ (from O to Ta) and 1 Se of Bi₂Se₃O₁₀ (from O to B).", "The comparison with measurements had no search of the whole zone, and took every spin–orbit shift from r²SCAN, so it doesn't test how the edges of Bi₂Se₃O₁₀ are found here."]}, "run_times": ["structure search with the learned potential PET-MAD and D3 (306 atoms): 1,313 s on 16 vCPUs (AMD EPYC).", "r²SCAN+rVV10 potentials and edges of a bulk crystal in our DFT code (30 atoms): 12 s on 16 vCPUs (AMD EPYC).", "HSE06 band edges of a bulk crystal in our DFT code (30 atoms): 10 s on 60 vCPUs (AMD EPYC).", "r²SCAN+rVV10 relaxation of a slab in our DFT code, 3 runs (126 to 306 atoms): 73 to 2,397 s each on 16 vCPUs (AMD EPYC).", "r²SCAN+rVV10 single point of a slab in our DFT code (306 atoms): 524 s on 60 vCPUs (Intel Xeon).", "r²SCAN+rVV10 single point of a slab in our DFT code, 2 runs (126 to 180 atoms): 59 to 261 s each on 16 vCPUs (AMD EPYC, Intel Xeon).", "HSE06 band edges of Bi₂Se₃O₁₀, at listed points and over the zone, in our DFT code (30 atoms): 31 s on 16 vCPUs (Intel Xeon).", "HSE06 band edges of Bi₂Se₃O₁₀ over the zone, without and with spin–orbit coupling, each started from r²SCAN, in our DFT code (30 atoms): 659 s on 16 vCPUs (Intel Xeon)."]}